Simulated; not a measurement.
{"material": "Pnma GdScO₃(110) on P-3m1 HfSe₂(0001)", "family": "junctions of semiconductors and insulators", "design": {"substrate": "HfSe2", "film": "GdScO3", "fit": 1}, "method": "One abrupt interface between two stoichiometric slabs in vacuum, at 0 K, with the film strained to the substrate. Indices are on the axes of each space group's standard setting. Each crystal was relaxed beforehand in r²SCAN+rVV10 in VASP. The learned potential PET-MAD ranked its faces and endings, and with D3 chose the arrangement, and but for magnetic metals and some other magnets set the film's thinning and inner displacements and each slab's far face, which DFT holds as they are. r²SCAN+rVV10 in our DFT code (PAW, 480 eV, dipole correction) relaxed up to 6 Å on each side of the interface, and the same atoms of each slab alone, for up to three pairs of endings. The values are those of the pair with the highest work of separation less the cost of its two cuts, which is the potential's less what the bare slabs gain in DFT. Band edges are those of the unstrained bulk crystals in HSE06, plus any spin–orbit shift from r²SCAN in VASP, lined up by the atoms' potentials in each slab's middle, and followed to the interface along any field there.", "check_against_measurements": {"summary": "The valence offsets were compared with published measurements on 103 pairs, whatever face was measured, and the conduction offsets on 40, many of them derived from measured gaps. They were 0.91 and 0.93 eV off (root mean square). Half of the valence offsets were within 0.38 eV, but 19 missed by over 1 eV, and the worst by 3.9 eV. Sorted afterwards, those with a face that is said to be made neutral by a partly filled plane, or with a warning of a field, did no better than predicting no change, and those with a gap of over 6 eV were about 1.2 eV off. The work and the dipole are unchecked. About a fifth of the library was added after this comparison: most of its magnets, ordered alloys and semimetals, every crystal of over 24 atoms, and those with Pr, Nd or a noble gas.", "properties": {"valence offset": {"bar": "missed, with a mean error in a change of 0.92 eV, against a bar of 0.35 and 1.76 for predicting no change", "least_change_taken_as_resolved": "0.95 eV"}, "conduction offset": {"bar": "missed, with a mean error in a change of 0.70 eV, against a bar of 0.35 and 1.42 for predicting no change", "least_change_taken_as_resolved": "0.95 eV"}}}, "known_limit": "Where our DFT code holds a lanthanide's 4f shell in the core, it uses pslibrary's PAW files with an added f projector. That projector was set by agreement with VASP, so a repeat in VASP isn't wholly independent.", "warnings": ["The 4f electrons of Gd are held in the core, as for a trivalent atom, by pslibrary's PAW files with an added f projector that was set by agreement with VASP.", "Nothing tests how far the two crystals would react in time, or whether this interface could be grown. Other faces, endings or oxygen contents can give very different values."], "caution": "Some of these results are doubtful; see the notes after them.", "substrate": {"formula": "HfSe2", "space_group": "P-3m1", "lattice_lengths_A": [3.755, 3.755, 6.19], "face": "(0001)", "cells_in_the_ending": 1, "outer_planes_before_relaxing": "Se, Hf at 1.6 Å", "on_the_relaxed_bare_face": "each element's outermost atom lies at a depth of 0.0 Å for Se and 1.6 Å for Hf", "hse06_gap_eV": 1.0, "r2scan_rvv10_gap_without_spin_orbit_coupling_eV": 0.78, "spin_orbit_coupling_included": true, "bare_ionisation_energy_eV": 5.87, "bare_electron_affinity_eV": 4.87}, "film": {"formula": "GdScO3", "space_group": "Pnma", "lattice_lengths_A": [5.74, 7.91, 5.451], "face": "(110)", "cells_in_the_ending": 1, "outer_planes_before_relaxing": "Gd, O₂ at 0.4 Å, O at 0.9 Å, Sc₂ at 1.5 Å (the cut goes through a plane of GdO₄, and leaves it partly filled, with O₂)", "on_the_relaxed_bare_face": "each element's outermost atom lies at a depth of 0.0 Å for Gd, 0.0 Å for O and 1.1 Å for Sc", "note": "The lattice lengths are the unstrained crystal's, and the bare levels the strained film's.", "hse06_gap_eV": 6.28, "r2scan_rvv10_gap_without_spin_orbit_coupling_eV": 5.03, "spin_orbit_coupling_included": true, "bare_ionisation_energy_eV": 5.96, "bare_electron_affinity_eV": -0.32}, "fit": "2 cells of GdScO₃(110) on 9 of HfSe₂(0001), with [001] along [11-20], in 109.9 Å² and 268 atoms; the film is strained by +3.3% and −0.2% in the plane and −0.8% along its normal", "values": {"valence_offset_eV": -0.26, "conduction_offset_eV": 5.02, "work_of_separation_J_per_m2": 0.34, "shortest_distance_across_A": 2.91, "interface_dipole_eV": -0.17, "alignment": "straddling (type I), with the lower conduction edge in HfSe₂ and the higher valence edge in HfSe₂"}, "standard_errors": {}, "definitions": {"valence_offset_eV": "The film's valence edge less the substrate's.", "conduction_offset_eV": "The film's conduction edge less the substrate's.", "work_of_separation_J_per_m2": "The energy to part the interface into two relaxed slabs, with the film still strained.", "shortest_distance_across_A": "The shortest distance between an atom of the substrate and one of the film.", "interface_dipole_eV": "How far joining raises the film's levels against the substrate's, from where a common vacuum level puts them."}, "search": ["the learned potential PET-MAD, with D3's dispersion, relaxed 32 placings of 2 pairs of endings, and has a work of separation of 0.56 J/m² for this one", "HfSe₂ ends, before relaxing and in one cell of its face, in Se, Hf at 1.6 Å", "GdScO₃ ends, before relaxing and in one cell of its face, in Gd, O₂ at 0.4 Å, O at 0.9 Å, Sc₂ at 1.5 Å (the cut goes through a plane of GdO₄, and leaves it partly filled, with O₂)", "the potential has no spin, and was given Y in place of Gd"], "other_endings": ["in the same DFT with GdScO₃ ending in O₂, GdO at 0.7 Å, Sc₂ at 1.4 Å, GdO at 2.1 Å (the cut goes through a plane of GdO₃, and leaves it partly filled, with O₂), which ranks 0.13 J/m² behind: valence offset −1.34 eV, conduction offset +3.94 eV, dipole +0.02 eV and work of separation 0.31 J/m², with a bare ionisation energy of 7.22 eV for GdScO₃ and O–Se nearest across (its joined cell's furthest atom, of O, moved 0.74 Å)"], "bonding": "shortest distance across 2.91 Å (O–Se, the film's atom first); contacts within 1.17 times their covalent radii and 0.7 Å of both atoms' shortest: Gd–Se 3.6 per nm² at 3.05–3.40 Å", "structure": {"cell_A": [[11.264, 0.0, 0.0], [-5.632, 9.755, 0.0], [0.0, 0.0, 56.0]], "symbols": "Se Hf Se Se Hf Se Se Hf Se Se Hf Se Se Hf Se Se Hf Se Se Hf Se Se Hf Se Se Hf Se Se Hf Se Se Hf Se Se Hf Se Se Hf Se Se Hf Se Se Hf Se Se Hf Se Se Hf Se Se Hf Se Se Hf Se Se Hf Se Se Hf Se Se Hf Se Se Hf Se Se Hf Se Se Hf Se Se Hf Se Se Hf Se Se Hf Se Se Hf Se Se Hf Se Se Hf Se Se Hf Se Se Hf Se Se Hf Se Se Hf Se Se Hf Se Gd O O O Sc Sc O Gd O O O O Gd O Sc Sc O Gd O O O O Gd O Sc Sc O Gd O O O O Gd O Sc Sc O Gd O O O O Gd O Sc Sc O Gd O O O O Gd O Sc Sc O Gd O O O O Gd O Sc Sc O Gd O O O O Gd O Sc Sc O O O Gd Gd O O O Sc Sc O Gd O O O O Gd O Sc Sc O Gd O O O O Gd O Sc Sc O Gd O O O O Gd O Sc Sc O Gd O O O O Gd O Sc Sc O Gd O O O O Gd O Sc Sc O Gd O O O O Gd O Sc Sc O Gd O O O O Gd O Sc Sc O O O Gd", "substrate_atoms": 108, "positions_from_the_learned_potential_A": [[1.87, 1.08, 6.9], [5.63, 9.75, 8.45], [-0.0, 2.17, 10.01], [1.88, 1.08, 13.11], [0.0, 0.0, 14.67], [-0.0, 2.17, 16.22], [1.88, 1.08, 19.3], [0.0, 0.0, 20.86], [-0.0, 2.17, 22.41], [1.89, 1.04, 25.49], [5.63, 9.74, 27.05], [0.03, 2.2, 28.48], [-0.0, 4.33, 6.9], [9.38, 3.25, 8.45], [-1.88, 5.42, 10.01], [-0.0, 4.34, 13.11], [-1.88, 3.25, 14.67], [-1.88, 5.42, 16.22], [-0.0, 4.34, 19.3], [-1.88, 3.25, 20.86], [-1.88, 5.42, 22.41], [-0.03, 4.42, 25.49], [9.36, 3.28, 27.0], [-1.86, 5.39, 28.74], [-1.88, 7.59, 6.9], [7.51, 6.5, 8.45], [-3.76, 8.67, 10.01], [-1.88, 7.59, 13.11], [-3.75, 6.5, 14.67], [-3.75, 8.67, 16.22], [-1.88, 7.59, 19.3], [-3.75, 6.5, 20.86], [-3.75, 8.67, 22.41], [-1.89, 7.6, 25.61], [-3.73, 6.53, 27.17], [-3.79, 8.71, 28.72], [5.63, 1.08, 6.9], [-1.88, 9.75, 8.45], [3.75, 2.17, 10.01], [5.63, 1.08, 13.11], [3.75, 0.0, 14.67], [3.75, 2.17, 16.22], [5.63, 1.08, 19.3], [3.75, 0.0, 20.86], [3.75, 2.17, 22.41], [5.61, 1.04, 25.51], [3.75, 0.04, 27.14], [3.73, 2.25, 28.57], [3.75, 4.33, 6.9], [1.87, 3.25, 8.45], [1.88, 5.42, 10.01], [3.75, 4.34, 13.11], [1.88, 3.25, 14.67], [1.88, 5.42, 16.22], [3.75, 4.34, 19.3], [1.88, 3.25, 20.86], [1.88, 5.42, 22.41], [3.78, 4.39, 25.43], [1.91, 3.27, 26.9], [1.89, 5.39, 28.6], [1.87, 7.59, 6.9], [-0.0, 6.5, 8.45], [-0.0, 8.67, 10.01], [1.88, 7.59, 13.11], [-0.0, 6.5, 14.67], [-0.0, 8.67, 16.22], [1.88, 7.59, 19.3], [-0.0, 6.5, 20.86], [-0.0, 8.67, 22.41], [1.84, 7.6, 25.54], [-0.0, 6.53, 27.14], [0.01, 8.71, 28.73], [9.38, 1.08, 6.9], [1.87, 9.75, 8.45], [7.51, 2.17, 10.01], [9.39, 1.08, 13.11], [7.51, 0.0, 14.67], [7.51, 2.17, 16.22], [9.39, 1.08, 19.3], [7.51, 0.0, 20.86], [7.51, 2.17, 22.41], [9.37, 1.08, 25.52], [7.5, 0.01, 27.09], [7.5, 2.2, 28.58], [7.51, 4.33, 6.9], [5.63, 3.25, 8.45], [5.63, 5.42, 10.01], [7.51, 4.34, 13.11], [5.63, 3.25, 14.67], [5.63, 5.42, 16.22], [7.51, 4.34, 19.3], [5.63, 3.25, 20.86], [5.63, 5.42, 22.41], [7.51, 4.41, 25.52], [5.6, 3.22, 26.98], [5.59, 5.41, 28.62], [5.63, 7.59, 6.9], [3.75, 6.5, 8.45], [3.75, 8.67, 10.01], [5.63, 7.59, 13.11], [3.75, 6.5, 14.67], [3.75, 8.67, 16.22], [5.63, 7.59, 19.3], [3.75, 6.5, 20.86], [3.75, 8.67, 22.41], [5.67, 7.56, 25.56], [3.72, 6.54, 27.05], [3.76, 8.69, 28.64], [-2.4, 4.57, 49.1], [2.2, 6.5, 49.08], [5.32, 4.78, 48.96], [3.9, 2.44, 48.64], [5.73, 2.98, 47.99], [3.02, 7.9, 47.98], [7.59, 4.12, 47.43], [0.54, 6.02, 47.31], [6.62, 1.31, 47.26], [-1.62, 9.38, 46.93], [1.43, 8.08, 46.85], [-1.72, 6.49, 46.83], [3.06, 1.67, 46.74], [4.87, 3.72, 46.35], [-2.5, 4.75, 45.72], [0.23, 9.62, 45.98], [1.45, 5.83, 45.23], [3.03, 7.93, 44.93], [8.04, 2.97, 44.93], [4.85, 1.31, 44.74], [7.61, 0.13, 44.68], [-0.43, 8.21, 44.46], [5.88, 3.27, 44.4], [-1.4, 5.34, 44.11], [0.31, 6.42, 43.58], [8.75, 1.54, 43.58], [2.01, 7.53, 42.98], [0.38, 9.5, 42.68], [6.68, 4.63, 42.68], [4.18, 3.0, 42.44], [7.03, 1.74, 42.38], [3.85, 0.15, 42.17], [3.21, 5.0, 42.15], [-0.77, 7.04, 41.88], [3.12, 8.1, 41.27], [5.94, 3.23, 41.27], [1.39, 9.17, 40.67], [8.66, 1.45, 40.4], [2.4, 6.3, 40.38], [4.85, 4.71, 40.17], [7.7, 3.45, 40.11], [5.2, 1.82, 39.87], [0.23, 6.7, 39.87], [-1.39, 8.67, 39.57], [5.94, 0.03, 38.97], [-2.51, 4.91, 38.97], [7.64, 1.14, 38.37], [6.01, 3.11, 38.07], [1.05, 7.99, 38.07], [-1.45, 6.36, 37.83], [1.39, 5.11, 37.77], [3.85, 3.51, 37.56], [-2.42, 8.36, 37.54], [4.86, 0.65, 37.27], [8.75, 1.71, 36.66], [0.31, 6.59, 36.66], [7.03, 2.76, 36.13], [-2.56, 4.88, 35.83], [2.4, 9.68, 35.81], [-0.84, 8.02, 35.6], [2.04, 6.84, 35.53], [-0.39, 5.16, 35.33], [5.86, 0.23, 35.29], [4.26, 2.33, 35.01], [5.96, 3.38, 34.47], [3.04, 8.28, 34.26], [7.68, 4.45, 33.92], [0.22, 6.48, 33.51], [6.73, 1.58, 33.48], [4.25, 0.04, 33.39], [1.18, 8.52, 33.34], [-1.85, 6.83, 33.02], [3.35, 2.13, 32.93], [4.77, 4.05, 32.78], [-2.73, 5.17, 32.23], [5.82, 0.24, 32.24], [1.08, 5.75, 31.65], [8.06, 3.35, 31.36], [4.99, 1.7, 31.26], [6.01, 3.65, 31.01], [3.23, 4.57, 49.1], [-3.43, 6.5, 49.08], [-0.31, 4.78, 48.96], [9.53, 2.44, 48.64], [0.09, 2.98, 47.99], [-2.61, 7.9, 47.98], [1.96, 4.12, 47.43], [6.17, 6.02, 47.31], [0.99, 1.31, 47.26], [4.01, 9.38, 46.93], [-4.2, 8.08, 46.85], [3.92, 6.49, 46.83], [8.69, 1.67, 46.74], [-0.77, 3.72, 46.35], [3.13, 4.75, 45.72], [-5.4, 9.62, 45.98], [7.09, 5.83, 45.23], [-2.61, 7.93, 44.93], [2.41, 2.97, 44.93], [10.48, 1.31, 44.74], [1.98, 0.13, 44.68], [5.2, 8.21, 44.46], [0.25, 3.27, 44.4], [4.23, 5.34, 44.11], [5.94, 6.42, 43.58], [3.12, 1.54, 43.58], [-3.62, 7.53, 42.98], [-5.25, 9.5, 42.68], [1.05, 4.63, 42.68], [-1.45, 3.0, 42.44], [1.39, 1.74, 42.38], [9.48, 0.15, 42.17], [-2.42, 5.0, 42.15], [4.86, 7.04, 41.88], [-2.51, 8.1, 41.27], [0.31, 3.23, 41.27], [-4.24, 9.17, 40.67], [3.03, 1.45, 40.4], [-3.23, 6.3, 40.38], [-0.78, 4.71, 40.17], [2.07, 3.45, 40.11], [-0.43, 1.82, 39.87], [5.86, 6.7, 39.87], [4.24, 8.67, 39.57], [0.31, 0.03, 38.97], [3.12, 4.91, 38.97], [2.01, 1.14, 38.37], [0.38, 3.11, 38.07], [-4.58, 7.99, 38.07], [4.18, 6.36, 37.83], [7.03, 5.11, 37.77], [-1.79, 3.51, 37.56], [3.21, 8.36, 37.54], [10.49, 0.65, 37.27], [3.12, 1.71, 36.66], [5.94, 6.59, 36.66], [1.4, 2.78, 36.13], [3.07, 4.87, 35.84], [-3.23, 9.68, 35.82], [4.78, 8.01, 35.61], [-3.59, 6.85, 35.55], [5.24, 5.16, 35.32], [0.22, 0.21, 35.3], [9.9, 2.32, 35.02], [0.33, 3.37, 34.48], [-2.59, 8.29, 34.26], [2.06, 4.42, 33.92], [5.87, 6.46, 33.49], [1.11, 1.58, 33.49], [9.88, 0.04, 33.41], [-4.46, 8.51, 33.35], [3.79, 6.82, 33.01], [8.98, 2.13, 32.95], [-0.86, 4.06, 32.81], [2.89, 5.16, 32.25], [0.2, 0.25, 32.25], [6.73, 5.75, 31.63], [2.39, 3.34, 31.34], [-0.68, 1.71, 31.32], [0.34, 3.7, 31.03]], "relaxed_positions_A": [[1.87, 1.08, 6.9], [5.63, 9.75, 8.45], [-0.0, 2.17, 10.01], [1.88, 1.08, 13.11], [0.0, 0.0, 14.67], [0.0, 2.17, 16.22], [1.88, 1.08, 19.3], [0.0, 0.0, 20.86], [0.0, 2.17, 22.41], [1.89, 1.04, 25.46], [5.63, 9.73, 27.01], [-0.0, 2.15, 28.48], [-0.0, 4.33, 6.9], [9.38, 3.25, 8.45], [-1.88, 5.42, 10.01], [0.0, 4.34, 13.11], [-1.88, 3.25, 14.67], [-1.88, 5.42, 16.22], [0.0, 4.34, 19.3], [-1.88, 3.25, 20.86], [-1.88, 5.42, 22.41], [-0.02, 4.37, 25.45], [9.38, 3.25, 26.97], [-1.87, 5.38, 28.64], [-1.88, 7.59, 6.9], [7.51, 6.5, 8.45], [-3.76, 8.67, 10.01], [-1.88, 7.59, 13.11], [-3.75, 6.5, 14.67], [-3.75, 8.67, 16.22], [-1.88, 7.59, 19.3], [-3.75, 6.5, 20.86], [-3.75, 8.67, 22.41], [-1.88, 7.59, 25.53], [-3.74, 6.51, 27.08], [-3.78, 8.67, 28.64], [5.63, 1.08, 6.9], [-1.88, 9.75, 8.45], [3.75, 2.17, 10.01], [5.63, 1.08, 13.11], [3.75, 0.0, 14.67], [3.75, 2.17, 16.22], [5.63, 1.08, 19.3], [3.75, 0.0, 20.86], [3.75, 2.17, 22.41], [5.62, 1.04, 25.48], [3.75, 0.02, 27.09], [3.74, 2.2, 28.57], [3.75, 4.33, 6.9], [1.87, 3.25, 8.45], [1.88, 5.42, 10.01], [3.75, 4.34, 13.11], [1.88, 3.25, 14.67], [1.88, 5.42, 16.22], [3.75, 4.34, 19.3], [1.88, 3.25, 20.86], [1.88, 5.42, 22.41], [3.76, 4.35, 25.42], [1.89, 3.24, 26.95], [1.88, 5.38, 28.58], [1.87, 7.59, 6.9], [-0.0, 6.5, 8.45], [-0.0, 8.67, 10.01], [1.88, 7.59, 13.11], [0.0, 6.5, 14.67], [0.0, 8.67, 16.22], [1.88, 7.59, 19.3], [0.0, 6.5, 20.86], [0.0, 8.67, 22.41], [1.86, 7.59, 25.5], [-0.0, 6.5, 27.07], [-0.0, 8.67, 28.65], [9.38, 1.08, 6.9], [1.87, 9.75, 8.45], [7.51, 2.17, 10.01], [9.39, 1.08, 13.11], [7.51, 0.0, 14.67], [7.51, 2.17, 16.22], [9.39, 1.08, 19.3], [7.51, 0.0, 20.86], [7.51, 2.17, 22.41], [9.37, 1.05, 25.47], [7.5, -0.01, 27.07], [7.51, 2.18, 28.56], [7.51, 4.33, 6.9], [5.63, 3.25, 8.45], [5.63, 5.42, 10.01], [7.51, 4.34, 13.11], [5.63, 3.25, 14.67], [5.63, 5.42, 16.22], [7.51, 4.34, 19.3], [5.63, 3.25, 20.86], [5.63, 5.42, 22.41], [7.5, 4.37, 25.48], [5.6, 3.21, 26.99], [5.6, 5.4, 28.59], [5.63, 7.59, 6.9], [3.75, 6.5, 8.45], [3.75, 8.67, 10.01], [5.63, 7.59, 13.11], [3.75, 6.5, 14.67], [3.75, 8.67, 16.22], [5.63, 7.59, 19.3], [3.75, 6.5, 20.86], [3.75, 8.67, 22.41], [5.64, 7.55, 25.5], [3.72, 6.5, 27.04], [3.76, 8.66, 28.61], [-2.41, 4.58, 49.18], [2.19, 6.5, 49.15], [5.32, 4.79, 49.04], [3.89, 2.44, 48.72], [5.72, 2.98, 48.07], [3.01, 7.9, 48.06], [7.58, 4.13, 47.51], [0.53, 6.03, 47.38], [6.61, 1.31, 47.33], [-1.63, 9.39, 47.01], [1.43, 8.09, 46.93], [-1.72, 6.5, 46.9], [3.05, 1.67, 46.82], [4.86, 3.72, 46.42], [-2.51, 4.76, 45.8], [0.22, 9.62, 46.05], [1.45, 5.83, 45.31], [3.02, 7.93, 45.01], [8.03, 2.98, 45.0], [4.84, 1.31, 44.81], [7.6, 0.13, 44.76], [-0.44, 8.22, 44.54], [5.87, 3.28, 44.48], [-1.41, 5.34, 44.18], [0.3, 6.42, 43.66], [8.75, 1.55, 43.66], [2.0, 7.54, 43.06], [0.37, 9.5, 42.76], [6.67, 4.63, 42.75], [4.17, 3.0, 42.52], [7.02, 1.75, 42.46], [3.84, 0.15, 42.25], [3.21, 5.0, 42.23], [-0.78, 7.04, 41.96], [3.11, 8.11, 41.35], [5.93, 3.23, 41.35], [1.38, 9.17, 40.74], [8.65, 1.45, 40.47], [2.39, 6.3, 40.46], [4.84, 4.71, 40.24], [7.69, 3.45, 40.19], [5.19, 1.82, 39.95], [0.22, 6.71, 39.94], [-1.4, 8.68, 39.64], [5.93, 0.03, 39.04], [-2.52, 4.91, 39.05], [7.63, 1.15, 38.45], [6.0, 3.11, 38.15], [1.04, 8.0, 38.14], [-1.46, 6.37, 37.9], [1.39, 5.11, 37.85], [3.84, 3.52, 37.64], [-2.43, 8.37, 37.62], [4.85, 0.66, 37.35], [8.75, 1.72, 36.74], [0.3, 6.59, 36.74], [7.05, 2.77, 36.15], [-2.58, 4.86, 35.9], [2.42, 9.71, 35.83], [-0.84, 8.0, 35.62], [2.0, 6.86, 35.56], [-0.38, 5.16, 35.4], [5.85, 0.25, 35.35], [4.26, 2.34, 35.08], [5.94, 3.4, 34.55], [3.05, 8.3, 34.32], [7.66, 4.44, 33.91], [0.26, 6.49, 33.59], [6.68, 1.68, 33.41], [4.25, 0.06, 33.44], [1.2, 8.57, 33.37], [-1.84, 6.85, 33.05], [3.32, 2.13, 33.0], [4.75, 4.06, 32.85], [-2.72, 5.2, 32.28], [5.81, 0.24, 32.29], [1.1, 5.78, 31.64], [8.15, 3.4, 31.3], [4.96, 1.64, 31.21], [6.03, 3.62, 31.12], [3.22, 4.58, 49.18], [-3.44, 6.5, 49.15], [-0.32, 4.79, 49.04], [9.52, 2.44, 48.72], [0.08, 2.98, 48.07], [-2.62, 7.9, 48.06], [1.95, 4.13, 47.51], [6.16, 6.03, 47.38], [0.98, 1.31, 47.33], [4.0, 9.39, 47.01], [-4.21, 8.09, 46.93], [3.91, 6.5, 46.9], [8.69, 1.67, 46.82], [-0.78, 3.72, 46.42], [3.12, 4.76, 45.8], [-5.41, 9.62, 46.05], [7.08, 5.83, 45.31], [-2.62, 7.93, 45.01], [2.4, 2.98, 45.0], [10.48, 1.31, 44.81], [1.97, 0.13, 44.76], [5.19, 8.22, 44.54], [0.24, 3.28, 44.48], [4.23, 5.34, 44.18], [5.93, 6.42, 43.66], [3.11, 1.55, 43.66], [-3.63, 7.54, 43.06], [-5.26, 9.5, 42.76], [1.04, 4.63, 42.75], [-1.46, 3.0, 42.52], [1.39, 1.75, 42.46], [9.47, 0.15, 42.25], [-2.43, 5.0, 42.23], [4.85, 7.04, 41.96], [-2.52, 8.11, 41.35], [0.3, 3.23, 41.35], [-4.25, 9.17, 40.74], [3.02, 1.45, 40.47], [-3.24, 6.3, 40.46], [-0.79, 4.71, 40.24], [2.06, 3.45, 40.19], [-0.44, 1.82, 39.95], [5.85, 6.71, 39.94], [4.23, 8.68, 39.64], [0.3, 0.03, 39.04], [3.11, 4.91, 39.05], [2.0, 1.15, 38.45], [0.37, 3.11, 38.15], [-4.59, 8.0, 38.14], [4.17, 6.37, 37.9], [7.02, 5.11, 37.85], [-1.79, 3.52, 37.64], [3.21, 8.37, 37.62], [10.48, 0.66, 37.35], [3.11, 1.72, 36.74], [5.93, 6.59, 36.74], [1.42, 2.78, 36.16], [3.05, 4.86, 35.91], [-3.21, 9.71, 35.83], [4.79, 8.0, 35.63], [-3.63, 6.86, 35.56], [5.25, 5.15, 35.4], [0.22, 0.24, 35.37], [9.9, 2.35, 35.09], [0.32, 3.4, 34.55], [-2.58, 8.3, 34.32], [2.03, 4.43, 33.92], [5.89, 6.49, 33.58], [1.07, 1.65, 33.47], [9.89, 0.06, 33.46], [-4.43, 8.56, 33.37], [3.78, 6.84, 33.05], [8.96, 2.14, 33.01], [-0.86, 4.08, 32.87], [2.91, 5.18, 32.29], [0.19, 0.25, 32.32], [6.74, 5.76, 31.64], [2.46, 3.38, 31.29], [-0.68, 1.66, 31.27], [0.35, 3.68, 31.1]], "largest_force_eV_per_A": 0.044}, "notes_on_the_results": {"warnings": ["GdScO₃'s bare levels, and so the dipole, are those of its partly filled plane, and may be far from a real surface's. So may the line-up, where the crystals hardly bond."]}, "run_times": ["structure search with the learned potential PET-MAD and D3 (268 atoms): 491 s on 16 vCPUs (AMD EPYC).", "r²SCAN+rVV10 potentials and edges of a bulk crystal in our DFT code (3 atoms): 3 s on 16 vCPUs (AMD EPYC).", "HSE06 band edges of a bulk crystal in our DFT code (3 atoms): 6 s on 16 vCPUs (AMD EPYC).", "r²SCAN+rVV10 potentials and edges of a bulk crystal in our DFT code (20 atoms): 10 s on 16 vCPUs (AMD EPYC).", "HSE06 band edges of a bulk crystal in our DFT code (20 atoms): 62 s on 60 vCPUs (AMD EPYC).", "r²SCAN+rVV10 relaxation of a slab in our DFT code, 2 runs (268 atoms): 3,723 to 4,069 s each on 60 vCPUs (AMD EPYC, Intel Xeon).", "r²SCAN+rVV10 single point of a slab in our DFT code, 2 runs (268 atoms): 1,099 to 1,869 s each on 60 vCPUs (Intel Xeon).", "r²SCAN+rVV10 relaxation of a slab in our DFT code (108 atoms): 77 s on 16 vCPUs (AMD EPYC).", "r²SCAN+rVV10 single point of a slab in our DFT code (108 atoms): 111 s on 16 vCPUs (AMD EPYC).", "r²SCAN+rVV10 relaxation of a slab in our DFT code, 2 runs (160 atoms): 706 to 819 s each on 16 vCPUs (AMD EPYC).", "r²SCAN+rVV10 single point of a slab in our DFT code, 2 runs (160 atoms): 158 to 180 s each on 16 vCPUs (AMD EPYC)."]}